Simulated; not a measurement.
{"material": "amorphous La₅₆Si₂₄Al₂₀ oxide", "family": "silicate, aluminate and oxynitride glasses", "design": {"Al": 20, "Mg": 0, "Sr": 0, "La": 56, "Y": 0, "Sc": 0, "Ta": 0, "Ti": 0, "nitrogen": 0}, "nominal_atomic_percent": {"La": 21.37, "Si": 9.16, "Al": 7.63, "O": 61.83}, "method": "One small cell of this glass, which a learned potential quenched from the melt. r²SCAN in the DFT code relaxed the atoms without spin, in a cell whose volume the potential had set, and HSE06 was run on the result. A gap lies between a cell's highest filled and lowest empty levels at Γ, so tail and defect states count. The formation energy is from the elements' crystals and O₂ and N₂ molecules, with no correction. The quench is many orders of magnitude faster than any real melt's, and the glass has no hydrogen or pores, so a deposited film may be denser or lighter. This composition may crystallise or unmix when it is really melted.", "check_against_measurements": "None of these values has been checked against measurements.", "atoms_in_the_cell": {"Al": 6, "La": 16, "O": 47, "Si": 7}, "shows_crystalline_order": false, "formation_energy_ev_per_atom": -3.425, "r2scan_gap_ev": 4.307, "hse06_gap_ev": 5.416, "relaxation": {"converged": true, "steps": 9, "energy_change_ev": -0.125, "largest_force_left_ev_per_angstrom": 0.023}, "structure_from_the_learned_potential": {"cubic_cell_side_angstrom": 10.435, "positions_angstrom": {"Al": [[7.362, 8.9, 9.069], [4.431, 9.98, 9.983], [3.837, 4.837, 10.073], [8.194, 7.913, 4.801], [9.536, 6.02, 2.666], [5.486, 2.808, 3.074]], "La": [[2.12, 5.056, 3.287], [5.374, 10.413, 5.702], [2.381, 0.682, 7.793], [6.95, 5.903, 0.264], [10.194, 4.098, 6.196], [10.249, 9.218, 10.351], [7.022, 9.722, 2.093], [2.8, 7.252, 8.109], [2.423, 1.996, 1.192], [9.232, 10.366, 6.342], [2.521, 8.906, 3.687], [5.637, 6.336, 3.893], [0.583, 5.333, 10.288], [8.575, 2.968, 2.41], [4.175, 4.056, 6.612], [6.191, 2.087, 9.071]], "O": [[4.902, 6.547, 7.086], [3.963, 9.102, 1.007], [10.016, 4.744, 3.804], [1.276, 10.211, 1.875], [0.14, 2.909, 0.759], [6.348, 8.921, 7.354], [3.629, 9.362, 8.57], [6.629, 3.762, 6.991], [4.743, 8.802, 4.216], [6.186, 10.056, 9.873], [8.45, 2.824, 5.092], [3.772, 2.73, 2.787], [8.885, 9.555, 8.447], [8.293, 7.119, 3.268], [0.546, 1.579, 6.211], [8.382, 2.076, 10.028], [8.858, 5.132, 1.235], [2.599, 4.397, 0.8], [2.758, 0.691, 5.087], [7.201, 1.248, 6.778], [3.438, 6.941, 2.477], [10.17, 3.56, 8.644], [5.439, 4.14, 9.994], [6.392, 4.315, 2.744], [4.17, 6.606, 10.326], [4.356, 1.734, 7.309], [0.747, 6.145, 6.946], [6.49, 1.564, 2.274], [8.076, 8.416, 0.29], [3.849, 1.193, 10.023], [1.446, 8.759, 6.705], [3.989, 5.144, 4.655], [7.104, 6.908, 5.791], [0.78, 1.784, 3.478], [2.977, 4.826, 8.551], [1.048, 7.492, 9.623], [5.796, 2.417, 4.843], [1.473, 7.09, 4.65], [0.587, 6.514, 1.908], [0.502, 1.052, 9.402], [5.84, 7.418, 1.698], [9.18, 0.48, 2.176], [0.164, 9.829, 4.239], [7.134, 7.037, 8.612], [9.562, 7.924, 5.839], [7.576, 9.544, 4.605], [1.958, 3.379, 5.256]], "Si": [[7.055, 2.643, 5.901], [9.961, 2.354, 9.751], [1.6, 1.814, 4.955], [6.327, 7.278, 7.192], [0.14, 0.303, 2.938], [0.669, 7.482, 6.009], [4.268, 7.526, 1.242]]}}, "structure_relaxed_by_dft": {"cubic_cell_side_angstrom": 10.435, "positions_angstrom": {"Al": [[7.42, 8.887, 9.084], [4.441, 9.969, 9.936], [3.834, 4.837, 10.065], [8.225, 7.879, 4.797], [9.567, 6.024, 2.618], [5.467, 2.844, 3.074]], "La": [[2.136, 5.0, 3.234], [5.301, 10.394, 5.771], [2.381, 0.755, 7.834], [6.896, 5.891, 0.35], [10.176, 4.067, 6.187], [10.324, 9.188, 10.385], [7.093, 9.756, 2.08], [2.858, 7.265, 8.067], [2.418, 1.977, 1.195], [9.166, 10.369, 6.339], [2.414, 8.853, 3.794], [5.576, 6.446, 3.96], [0.602, 5.339, 10.204], [8.573, 3.015, 2.426], [4.2, 4.079, 6.622], [6.209, 2.078, 9.073]], "O": [[4.982, 6.523, 7.119], [3.898, 9.088, 0.929], [10.022, 4.692, 3.715], [1.279, 10.232, 1.922], [0.153, 2.958, 0.74], [6.438, 8.898, 7.346], [3.682, 9.411, 8.465], [6.626, 3.743, 7.003], [4.609, 8.72, 4.445], [6.194, 10.025, 9.858], [8.407, 2.824, 5.08], [3.748, 2.774, 2.789], [8.926, 9.588, 8.474], [8.338, 7.106, 3.259], [0.535, 1.555, 6.214], [8.396, 2.084, 10.016], [8.83, 5.14, 1.198], [2.594, 4.399, 0.789], [2.764, 0.701, 5.084], [7.164, 1.239, 6.763], [3.426, 6.958, 2.492], [10.177, 3.506, 8.594], [5.426, 4.121, 9.968], [6.37, 4.351, 2.694], [4.206, 6.594, 10.353], [4.333, 1.795, 7.352], [0.739, 6.107, 6.948], [6.471, 1.572, 2.311], [8.136, 8.442, 0.319], [3.859, 1.183, 10.029], [1.579, 8.658, 6.526], [3.959, 5.182, 4.664], [7.158, 6.857, 5.803], [0.778, 1.81, 3.502], [2.945, 4.864, 8.557], [1.12, 7.535, 9.564], [5.75, 2.455, 4.857], [1.275, 6.979, 4.554], [0.587, 6.511, 1.804], [0.549, 1.067, 9.452], [5.819, 7.505, 1.737], [9.189, 0.54, 2.188], [0.111, 9.838, 4.248], [7.189, 7.02, 8.655], [9.553, 7.944, 5.902], [7.535, 9.487, 4.582], [1.956, 3.377, 5.28]], "Si": [[7.022, 2.638, 5.892], [9.975, 2.356, 9.757], [1.599, 1.813, 4.974], [6.412, 7.255, 7.215], [0.144, 0.332, 2.964], [0.647, 7.417, 5.985], [4.252, 7.544, 1.246]]}}, "run_times": ["a learned potential's quench at 7 K/ps in LAMMPS, 4 melts to a run, 4 runs (398 to 401 atoms): 2,272 to 3,198 s each on 4 vCPUs (AMD EPYC).", "a learned potential's quench of 6 small cells in LAMMPS (81 atoms): 152 s on 4 vCPUs (AMD EPYC).", "r²SCAN relaxation, 6 runs (76 to 84 atoms): 49 to 110 s each on 16 vCPUs (AMD EPYC, Intel Xeon).", "r²SCAN single point, 6 runs (76 to 84 atoms): 10 to 46 s each on 16 vCPUs (Intel Xeon).", "HSE06 single point, 6 runs (76 to 84 atoms): 23 to 57 s each on 16 vCPUs (Intel Xeon)."]}